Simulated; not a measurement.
{"material": "P6₃/mmc Nb₂GaC(0001) on P4₂/nmc HfO₂(101)", "family": "metals on semiconductors and insulators", "design": {"substrate": "HfO2 P4_2/nmc", "film": "Nb2GaC", "fit": 1}, "method": "One abrupt interface between two stoichiometric slabs in vacuum, at 0 K, with the film strained to the substrate. Indices are on the axes of each space group's standard setting. Each crystal was relaxed beforehand in r²SCAN+rVV10 in VASP. The learned potential PET-MAD ranked its faces and endings, and with D3 chose the arrangement, and but for magnetic metals and some other magnets set the film's thinning and inner displacements and each slab's far face, which DFT holds as they are. r²SCAN+rVV10 in our DFT code (PAW, 480 eV, dipole correction) relaxed up to 6 Å on each side of the interface, and the same atoms of each slab alone, for up to three pairs of endings. The values are those of the pair with the highest work of separation less the cost of its two cuts, which is the potential's less what the bare slabs gain in DFT. Band edges are those of the unstrained bulk crystals in HSE06, plus any spin–orbit shift from r²SCAN in VASP, lined up by the atoms' potentials in each slab's middle, and followed to the interface along any field there.", "check_against_measurements": {"summary": "The barriers were compared with published measurements on 249 pairs, whatever face was measured and with a pair's two barriers related by its measured gap, and were 0.45 eV off for electrons and 0.53 for holes (root mean square), with the largest misses on wide gaps. Their differences between two substrates under one metal beat predicting none, though for electrons only narrowly without the gaps of over 5 eV, but those between two metals on one substrate didn't: they were 0.44 eV off against 0.38, though 70% of those measured at 0.2 eV or more had the right sign. The works were compared with those of 62 pairs, mostly from liquid drops on ceramics or glass and then raised by 28% (the median by which the solid metals' calculated surface energies exceed their liquids' measured surface tensions), and were 0.76 J/m² too high on average, most of all on nitrides, SiC and diamond, and their differences were worse than predicting none (1.04 against 0.54 J/m²). The dipole is unchecked. Where two metals' barriers were calculated to differ by 0.65 eV or more, the measured difference was typically a third of that, so a ranking of metals is the calculation's, and may not hold in real contacts. The 25 electron barriers that were calculated at 0.6 eV or less, with 1.5 eV or more for holes, were 0.5 eV too low on average. About a fifth of the library was added after this comparison: most of its magnets, ordered alloys and semimetals, every crystal of over 24 atoms, and those with Pr, Nd or a noble gas. Eleven electron barriers with those metals, seven of them Cr's, were then 0.77 eV off, or 0.43 without Cr on BN, which was 2.2 eV too low. Three more were stopped unfinished.", "properties": {"electron barrier": {"bar": "missed, with an error in a change of substrate of 0.63 eV, against a bar of 0.40 and 1.31 for predicting no change", "least_change_taken_as_resolved": "0.65 eV"}, "hole barrier": {"bar": "missed, with an error in a change of substrate of 0.80 eV, against a bar of 0.40 and 1.71 for predicting no change", "least_change_taken_as_resolved": "0.8 eV"}}, "failed": {"a barrier's change between two metals on one substrate": "an error of 0.44 eV, against a bar of 0.40 and 0.38 for predicting no change", "work of separation": "an error in a change of 1.04 J/m², against a bar of 0.45 and 0.54 for predicting no change"}}, "known_limit": "Against measurements of liquid metals on crystals with a gap, this method's works of separation did worse than predicting no change. They are those of ideal, clean faces, and can be many times the measured ones, above all on diamond, SiC and nitrides.", "warnings": ["Nothing tests how far the two crystals would react in time, or whether this interface could be grown. Other faces, endings or oxygen contents can give very different values."], "caution": "Some of these results are doubtful; see the notes after them.", "substrate": {"formula": "HfO2", "space_group": "P4_2/nmc", "lattice_lengths_A": [3.564, 3.564, 5.152], "face": "(101)", "cells_in_the_ending": 1, "outer_planes_before_relaxing": "O₂, Hf₂ at 0.9 Å, O₂ at 1.6 Å, O₂ at 3.1 Å", "on_the_relaxed_bare_face": "each element's outermost atom lies at a depth of 0.0 Å for O and 0.8 Å for Hf", "hse06_gap_eV": 6.3, "r2scan_rvv10_gap_without_spin_orbit_coupling_eV": 5.16, "spin_orbit_coupling_included": true, "bare_ionisation_energy_eV": 8.32, "bare_electron_affinity_eV": 2.02}, "film": {"formula": "Nb2GaC", "space_group": "P6_3/mmc", "lattice_lengths_A": [3.126, 3.126, 13.54], "face": "(0001)", "cells_in_the_ending": 1, "outer_planes_before_relaxing": "Nb, C at 1.2 Å, Nb at 2.5 Å", "on_the_relaxed_bare_face": "each element's outermost atom lies at a depth of 0.0 Å for Nb, 1.2 Å for C and 4.6 Å for Ga", "note": "The lattice lengths are the unstrained crystal's, and the bare levels the strained film's.", "bare_work_function_eV": 4.8}, "fit": "8 cells of Nb₂GaC(0001) on 3 of HfO₂(101), with [11-20] along [10-1], in 67.0 Å² and 190 atoms; the film is strained by +0.2% and −1.3% in the plane and +0.5% along its normal", "values": {"electron_barrier_eV": 2.1, "hole_barrier_eV": 4.21, "work_of_separation_J_per_m2": 2.16, "shortest_distance_across_A": 2.17, "interface_dipole_eV": 0.68}, "standard_errors": {}, "definitions": {"electron_barrier_eV": "The substrate's conduction edge less the Fermi level.", "hole_barrier_eV": "The Fermi level less the substrate's valence edge.", "work_of_separation_J_per_m2": "The energy to part the interface into two relaxed slabs, with the film still strained.", "shortest_distance_across_A": "The shortest distance between an atom of the substrate and one of the film.", "interface_dipole_eV": "How far joining raises the film's levels against the substrate's, from where a common vacuum level puts them."}, "search": ["the learned potential PET-MAD, with D3's dispersion, relaxed 32 placings of 2 pairs of endings, and has a work of separation of 2.59 J/m² for this one", "HfO₂ ends, before relaxing and in one cell of its face, in O₂, Hf₂ at 0.9 Å, O₂ at 1.6 Å, O₂ at 3.1 Å", "Nb₂GaC ends, before relaxing and in one cell of its face, in Nb, C at 1.2 Å, Nb at 2.5 Å"], "other_endings": [], "bonding": "shortest distance across 2.17 Å (Nb–O, the film's atom first); contacts within 1.17 times their covalent radii and 0.7 Å of both atoms' shortest: Nb–O 14.9 per nm² at 2.17–2.68 Å, Nb–Hf 3.0 per nm² at 2.87–3.32 Å", "structure": {"cell_A": [[0.0, 6.265, 0.0], [-10.693, 0.0, 0.0], [0.0, 0.0, 46.08]], "symbols": "O O Hf Hf O O O O Hf Hf O O O O Hf Hf O O O O Hf Hf O O O O Hf Hf O O O O Hf Hf O O O O Hf Hf O O O O Hf Hf O O O O Hf Hf O O O O Hf Hf O O O O Hf Hf O O O O Hf Hf O O O O Hf Hf O O O O Hf Hf O O O O Hf Hf O O O O Hf Hf O O O O Hf Hf O O O O Hf Hf O O O O Hf Hf O O O O Hf Hf O O O O Hf Hf O O Ga Nb C Nb Ga Nb C Nb Ga Nb C Nb Ga Nb C Nb Ga Nb C Nb Ga Nb C Nb Ga Nb C Nb Ga Nb C Nb Ga Nb C Nb Ga Nb C Nb Ga Nb C Nb Ga Nb C Nb Ga Nb C Nb Ga Nb C Nb Ga Nb C Nb Ga Nb C Nb", "substrate_atoms": 126, "positions_from_the_learned_potential_A": [[-5.36, 5.68, 6.74], [-7.13, 2.24, 6.95], [-7.12, 4.52, 7.67], [-5.35, 1.3, 7.58], [-5.34, 3.64, 8.26], [-7.13, 0.11, 8.5], [-5.35, 1.51, 9.64], [-7.13, 4.26, 9.91], [-7.13, 0.28, 10.55], [-5.35, 3.38, 10.5], [-5.35, 5.68, 11.13], [-7.13, 2.15, 11.4], [-5.35, 3.57, 12.59], [-7.13, 0.02, 12.87], [-7.13, 2.3, 13.46], [-5.35, 5.43, 13.46], [-5.35, 1.45, 14.05], [-7.13, 4.17, 14.34], [-5.35, 5.59, 15.52], [-7.13, 2.05, 15.8], [-7.13, 4.33, 16.39], [-5.35, 1.2, 16.39], [-5.35, 3.47, 16.98], [-7.13, 6.2, 17.27], [-5.35, 1.36, 18.45], [-7.13, 4.08, 18.73], [-7.13, 0.09, 19.32], [-5.35, 3.22, 19.32], [-5.35, 5.5, 19.91], [-7.13, 1.96, 20.2], [-5.33, 3.38, 21.42], [-7.13, 6.16, 21.68], [-7.14, 2.14, 22.21], [-5.35, 5.27, 22.24], [-5.38, 1.29, 22.92], [-7.08, 4.09, 23.1], [-5.16, 5.43, 24.37], [-7.18, 2.07, 24.62], [-7.16, 4.2, 25.12], [-5.5, 1.06, 25.2], [-5.44, 3.45, 26.11], [-7.13, 6.1, 25.83], [-1.8, 5.68, 6.74], [-3.56, 2.24, 6.95], [-3.55, 4.52, 7.67], [-1.79, 1.3, 7.58], [-1.78, 3.64, 8.26], [-3.57, 0.11, 8.5], [-1.79, 1.51, 9.64], [-3.56, 4.26, 9.91], [-3.56, 0.28, 10.55], [-1.78, 3.38, 10.5], [-1.78, 5.68, 11.13], [-3.56, 2.15, 11.4], [-1.78, 3.57, 12.59], [-3.56, 0.02, 12.87], [-3.56, 2.3, 13.46], [-1.78, 5.43, 13.46], [-1.78, 1.45, 14.05], [-3.56, 4.17, 14.34], [-1.78, 5.59, 15.52], [-3.56, 2.05, 15.8], [-3.56, 4.33, 16.39], [-1.78, 1.2, 16.39], [-1.78, 3.47, 16.98], [-3.56, 6.2, 17.27], [-1.78, 1.36, 18.45], [-3.56, 4.08, 18.73], [-3.56, 0.09, 19.32], [-1.78, 3.22, 19.32], [-1.78, 5.5, 19.91], [-3.56, 1.96, 20.2], [-1.78, 3.35, 21.4], [-3.55, 6.15, 21.74], [-3.58, 2.1, 22.22], [-1.79, 5.2, 22.28], [-1.8, 1.33, 23.01], [-3.5, 3.97, 23.13], [-1.74, 5.42, 24.43], [-3.68, 1.94, 24.75], [-3.55, 4.16, 25.16], [-1.85, 1.13, 25.23], [-1.78, 3.24, 25.76], [-3.37, 5.96, 26.46], [-8.93, 5.68, 6.74], [-10.69, 2.24, 6.95], [-10.68, 4.52, 7.67], [-8.92, 1.3, 7.58], [-8.91, 3.64, 8.26], [-0.01, 0.11, 8.5], [-8.91, 1.51, 9.64], [-10.69, 4.26, 9.91], [-10.69, 0.28, 10.55], [-8.91, 3.38, 10.5], [-8.91, 5.68, 11.13], [-10.69, 2.15, 11.4], [-8.91, 3.57, 12.59], [0.0, 0.02, 12.87], [0.0, 2.3, 13.46], [-8.91, 5.43, 13.46], [-8.91, 1.45, 14.05], [0.0, 4.17, 14.34], [-8.91, 5.59, 15.52], [0.0, 2.05, 15.8], [0.0, 4.33, 16.39], [-8.91, 1.2, 16.39], [-8.91, 3.47, 16.98], [0.0, 6.2, 17.27], [-8.91, 1.36, 18.45], [0.0, 4.08, 18.73], [0.0, 0.09, 19.32], [-8.91, 3.22, 19.32], [-8.91, 5.5, 19.91], [0.0, 1.96, 20.2], [-8.91, 3.37, 21.43], [-0.02, 6.14, 21.74], [-0.03, 2.1, 22.24], [-8.91, 5.26, 22.2], [-8.9, 1.26, 22.92], [-0.07, 3.96, 23.13], [-9.02, 5.32, 24.32], [-10.63, 1.9, 24.74], [-0.01, 4.13, 25.18], [-8.86, 0.95, 25.14], [-8.83, 3.41, 26.15], [-10.52, 5.97, 26.41], [-8.78, 6.06, 39.34], [-9.68, 1.36, 37.23], [-10.57, 6.05, 36.0], [-8.78, 6.06, 34.76], [-9.66, 1.36, 32.59], [-8.76, 6.05, 30.43], [-10.55, 6.05, 29.26], [-9.77, 1.29, 28.0], [-6.11, 4.49, 39.34], [-7.0, 6.06, 37.23], [-7.89, 4.49, 36.0], [-6.11, 4.49, 34.76], [-6.99, 6.06, 32.59], [-6.1, 4.47, 30.4], [-7.88, 4.49, 29.18], [-7.03, 6.15, 27.95], [-8.78, 2.92, 39.34], [-9.68, 4.49, 37.23], [-10.57, 2.92, 36.0], [-8.78, 2.92, 34.76], [-9.66, 4.49, 32.59], [-8.78, 2.93, 30.43], [-10.57, 2.94, 29.17], [-9.66, 4.51, 27.99], [-6.11, 1.36, 39.34], [-7.0, 2.92, 37.23], [-7.89, 1.36, 36.0], [-6.11, 1.36, 34.76], [-6.99, 2.92, 32.59], [-6.12, 1.38, 30.4], [-7.94, 1.4, 29.16], [-6.96, 2.96, 27.94], [-3.43, 6.06, 39.34], [-4.33, 1.36, 37.23], [-5.22, 6.05, 36.0], [-3.43, 6.06, 34.76], [-4.31, 1.36, 32.59], [-3.43, 6.04, 30.45], [-5.23, 6.06, 29.22], [-4.26, 1.21, 27.99], [-0.76, 4.49, 39.34], [-1.66, 6.06, 37.23], [-2.55, 4.49, 36.0], [-0.76, 4.49, 34.76], [-1.64, 6.06, 32.59], [-0.78, 4.49, 30.41], [-2.58, 4.49, 29.17], [-1.62, 6.07, 27.97], [-3.43, 2.92, 39.34], [-4.33, 4.49, 37.23], [-5.22, 2.92, 36.0], [-3.43, 2.92, 34.76], [-4.31, 4.49, 32.59], [-3.45, 2.91, 30.39], [-5.2, 2.85, 29.13], [-4.39, 4.48, 28.0], [-0.76, 1.36, 39.34], [-1.66, 2.92, 37.23], [-2.55, 1.36, 36.0], [-0.76, 1.36, 34.76], [-1.64, 2.92, 32.59], [-0.75, 1.37, 30.44], [-2.51, 1.34, 29.22], [-1.68, 2.92, 27.92]], "relaxed_positions_A": [[-5.36, 5.68, 6.74], [-7.13, 2.24, 6.95], [-7.12, 4.52, 7.67], [-5.35, 1.3, 7.58], [-5.34, 3.64, 8.26], [-7.13, 0.11, 8.5], [-5.35, 1.51, 9.64], [-7.13, 4.26, 9.91], [-7.13, 0.28, 10.55], [-5.35, 3.38, 10.5], [-5.35, 5.68, 11.13], [-7.13, 2.15, 11.4], [-5.35, 3.57, 12.59], [-7.13, 0.02, 12.87], [-7.13, 2.3, 13.46], [-5.35, 5.43, 13.46], [-5.35, 1.45, 14.05], [-7.13, 4.17, 14.34], [-5.35, 5.59, 15.52], [-7.13, 2.05, 15.8], [-7.13, 4.33, 16.39], [-5.35, 1.2, 16.39], [-5.35, 3.47, 16.98], [-7.13, 6.2, 17.27], [-5.35, 1.36, 18.45], [-7.13, 4.08, 18.73], [-7.13, 0.09, 19.32], [-5.35, 3.22, 19.32], [-5.35, 5.5, 19.91], [-7.13, 1.96, 20.2], [-5.38, 3.39, 21.39], [-7.09, 6.06, 21.64], [-7.14, 2.19, 22.23], [-5.34, 5.25, 22.33], [-5.42, 1.27, 22.89], [-7.06, 4.07, 23.23], [-4.91, 5.5, 24.38], [-7.24, 1.94, 24.65], [-7.38, 4.06, 25.27], [-5.46, 1.05, 25.24], [-5.46, 3.3, 25.98], [-6.95, 5.93, 25.86], [-1.8, 5.68, 6.74], [-3.56, 2.24, 6.95], [-3.55, 4.52, 7.67], [-1.79, 1.3, 7.58], [-1.78, 3.64, 8.26], [-3.57, 0.11, 8.5], [-1.79, 1.51, 9.64], [-3.56, 4.26, 9.91], [-3.56, 0.28, 10.55], [-1.78, 3.38, 10.5], [-1.78, 5.68, 11.13], [-3.56, 2.15, 11.4], [-1.78, 3.57, 12.59], [-3.56, 0.02, 12.87], [-3.56, 2.3, 13.46], [-1.78, 5.43, 13.46], [-1.78, 1.45, 14.05], [-3.56, 4.17, 14.34], [-1.78, 5.59, 15.52], [-3.56, 2.05, 15.8], [-3.56, 4.33, 16.39], [-1.78, 1.2, 16.39], [-1.78, 3.47, 16.98], [-3.56, 6.2, 17.27], [-1.78, 1.36, 18.45], [-3.56, 4.08, 18.73], [-3.56, 0.09, 19.32], [-1.78, 3.22, 19.32], [-1.78, 5.5, 19.91], [-3.56, 1.96, 20.2], [-1.77, 3.37, 21.36], [-3.58, 6.09, 21.68], [-3.59, 2.03, 22.24], [-1.8, 5.21, 22.27], [-1.81, 1.24, 22.86], [-3.54, 3.88, 23.09], [-1.92, 5.38, 24.39], [-3.6, 1.79, 24.67], [-3.6, 3.99, 25.12], [-1.69, 1.04, 25.22], [-1.74, 3.11, 25.78], [-3.33, 5.32, 26.74], [-8.93, 5.68, 6.74], [-10.69, 2.24, 6.95], [-10.68, 4.52, 7.67], [-8.92, 1.3, 7.58], [-8.91, 3.64, 8.26], [-0.01, 0.11, 8.5], [-8.91, 1.51, 9.64], [-10.69, 4.26, 9.91], [-10.69, 0.28, 10.55], [-8.91, 3.38, 10.5], [-8.91, 5.68, 11.13], [-10.69, 2.15, 11.4], [-8.91, 3.57, 12.59], [0.0, 0.02, 12.87], [0.0, 2.3, 13.46], [-8.91, 5.43, 13.46], [-8.91, 1.45, 14.05], [0.0, 4.17, 14.34], [-8.91, 5.59, 15.52], [0.0, 2.05, 15.8], [0.0, 4.33, 16.39], [-8.91, 1.2, 16.39], [-8.91, 3.47, 16.98], [0.0, 6.2, 17.27], [-8.91, 1.36, 18.45], [0.0, 4.08, 18.73], [0.0, 0.09, 19.32], [-8.91, 3.22, 19.32], [-8.91, 5.5, 19.91], [0.0, 1.96, 20.2], [-8.88, 3.44, 21.42], [-0.02, 6.07, 21.69], [-0.01, 2.08, 22.27], [-8.89, 5.33, 22.28], [-8.87, 1.22, 22.65], [-0.11, 3.94, 23.17], [-9.03, 5.43, 24.39], [-10.62, 1.62, 24.48], [-0.16, 4.25, 25.18], [-8.88, 0.99, 25.39], [-9.18, 3.31, 25.82], [-10.93, 5.98, 26.29], [-8.69, 5.52, 39.45], [-9.58, 0.82, 37.34], [-10.47, 5.52, 36.11], [-8.68, 5.52, 34.87], [-9.56, 0.82, 32.7], [-8.68, 5.51, 30.53], [-10.44, 5.42, 29.27], [-9.68, 0.76, 28.14], [-6.01, 3.95, 39.45], [-6.91, 5.52, 37.34], [-7.8, 3.95, 36.11], [-6.01, 3.95, 34.87], [-6.89, 5.52, 32.7], [-6.0, 3.96, 30.53], [-7.78, 3.98, 29.31], [-6.98, 5.63, 28.01], [-8.69, 2.39, 39.45], [-9.58, 3.95, 37.34], [-10.47, 2.39, 36.11], [-8.68, 2.39, 34.87], [-9.56, 3.95, 32.7], [-8.68, 2.38, 30.52], [-10.48, 2.41, 29.29], [-9.47, 3.84, 28.03], [-6.01, 0.82, 39.45], [-6.91, 2.39, 37.34], [-7.8, 0.82, 36.11], [-6.01, 0.82, 34.87], [-6.89, 2.39, 32.7], [-6.01, 0.81, 30.52], [-7.81, 0.85, 29.27], [-6.83, 2.43, 28.11], [-3.34, 5.52, 39.45], [-4.24, 0.82, 37.34], [-5.13, 5.52, 36.11], [-3.34, 5.52, 34.87], [-4.22, 0.82, 32.7], [-3.34, 5.52, 30.54], [-5.16, 5.53, 29.27], [-4.14, 0.74, 28.12], [-0.67, 3.95, 39.45], [-1.56, 5.52, 37.34], [-2.45, 3.95, 36.11], [-0.67, 3.95, 34.87], [-1.55, 5.52, 32.7], [-0.67, 3.95, 30.51], [-2.47, 3.99, 29.23], [-1.53, 5.62, 28.06], [-3.34, 2.39, 39.45], [-4.24, 3.95, 37.34], [-5.13, 2.39, 36.11], [-3.34, 2.39, 34.87], [-4.22, 3.95, 32.7], [-3.33, 2.4, 30.51], [-5.11, 2.34, 29.31], [-4.33, 3.94, 28.11], [-0.67, 0.82, 39.45], [-1.56, 2.39, 37.34], [-2.45, 0.82, 36.11], [-0.67, 0.82, 34.87], [-1.55, 2.39, 32.7], [-0.66, 0.82, 30.53], [-2.4, 0.85, 29.32], [-1.55, 2.47, 28.03]], "largest_force_eV_per_A": 0.059}, "notes_on_the_results": {"warnings": ["The crystals have begun to react or mix, and the values include that. These atoms have lost at least half of their shortest bonds to their own crystal, and are bonded to the other: 1 O of HfO₂ (from Hf to Nb)."]}, "run_times": ["structure search with the learned potential PET-MAD and D3 (190 atoms): 303 s on 16 vCPUs (AMD EPYC).", "r²SCAN+rVV10 potentials and edges of a bulk crystal in our DFT code (6 atoms): 4 s on 16 vCPUs (AMD EPYC).", "HSE06 band edges of a bulk crystal in our DFT code (6 atoms): 7 s on 16 vCPUs (AMD EPYC).", "r²SCAN+rVV10 relaxation of a slab in our DFT code, 5 runs (64 to 190 atoms): 79 to 3,822 s each on 16 vCPUs (Intel Xeon).", "r²SCAN+rVV10 single point of a slab in our DFT code (190 atoms): 349 s on 60 vCPUs (AMD EPYC).", "r²SCAN+rVV10 single point of a slab in our DFT code, 2 runs (64 to 126 atoms): 40 to 234 s each on 16 vCPUs (AMD EPYC, Intel Xeon)."]}